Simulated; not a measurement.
{"material": "Fm-3m TaC(100) on P2₁/m ZrSe₃(001)", "family": "metals on semiconductors and insulators", "design": {"substrate": "ZrSe3", "film": "TaC", "fit": 1}, "method": "One abrupt interface between two stoichiometric slabs in vacuum, at 0 K, with the film strained to the substrate. Indices are on the axes of each space group's standard setting. Each crystal was relaxed beforehand in r²SCAN+rVV10 in VASP. The learned potential PET-MAD ranked its faces and endings, and with D3 chose the arrangement, and but for magnetic metals and some other magnets set the film's thinning and inner displacements and each slab's far face, which DFT holds as they are. r²SCAN+rVV10 in our DFT code (PAW, 480 eV, dipole correction) relaxed up to 6 Å on each side of the interface, and the same atoms of each slab alone, for up to three pairs of endings. The values are those of the pair with the highest work of separation less the cost of its two cuts, which is the potential's less what the bare slabs gain in DFT. Band edges are those of the unstrained bulk crystals in HSE06, plus any spin–orbit shift from r²SCAN in VASP, lined up by the atoms' potentials in each slab's middle, and followed to the interface along any field there.", "check_against_measurements": {"summary": "The barriers were compared with published measurements on 249 pairs, whatever face was measured and with a pair's two barriers related by its measured gap, and were 0.45 eV off for electrons and 0.53 for holes (root mean square), with the largest misses on wide gaps. Their differences between two substrates under one metal beat predicting none, though for electrons only narrowly without the gaps of over 5 eV, but those between two metals on one substrate didn't: they were 0.44 eV off against 0.38, though 70% of those measured at 0.2 eV or more had the right sign. The works were compared with those of 62 pairs, mostly from liquid drops on ceramics or glass and then raised by 28% (the median by which the solid metals' calculated surface energies exceed their liquids' measured surface tensions), and were 0.76 J/m² too high on average, most of all on nitrides, SiC and diamond, and their differences were worse than predicting none (1.04 against 0.54 J/m²). The dipole is unchecked. Where two metals' barriers were calculated to differ by 0.65 eV or more, the measured difference was typically a third of that, so a ranking of metals is the calculation's, and may not hold in real contacts. The 25 electron barriers that were calculated at 0.6 eV or less, with 1.5 eV or more for holes, were 0.5 eV too low on average. About a fifth of the library was added after this comparison: most of its magnets, ordered alloys and semimetals, every crystal of over 24 atoms, and those with Pr, Nd or a noble gas. Eleven electron barriers with those metals, seven of them Cr's, were then 0.77 eV off, or 0.43 without Cr on BN, which was 2.2 eV too low. Three more were stopped unfinished.", "properties": {"electron barrier": {"bar": "missed, with an error in a change of substrate of 0.63 eV, against a bar of 0.40 and 1.31 for predicting no change", "least_change_taken_as_resolved": "0.65 eV"}, "hole barrier": {"bar": "missed, with an error in a change of substrate of 0.80 eV, against a bar of 0.40 and 1.71 for predicting no change", "least_change_taken_as_resolved": "0.8 eV"}}, "failed": {"a barrier's change between two metals on one substrate": "an error of 0.44 eV, against a bar of 0.40 and 0.38 for predicting no change", "work of separation": "an error in a change of 1.04 J/m², against a bar of 0.45 and 0.54 for predicting no change"}}, "warnings": ["Nothing tests how far the two crystals would react in time, or whether this interface could be grown. Other faces, endings or oxygen contents can give very different values."], "caution": "Some of these results are doubtful; see the notes after them.", "substrate": {"formula": "ZrSe3", "space_group": "P2_1/m", "lattice_lengths_A": [5.418, 3.761, 9.544], "face": "(001)", "cells_in_the_ending": 1, "outer_planes_before_relaxing": "Se₂, Zr at 1.7 Å, Se at 2.6 Å", "on_the_relaxed_bare_face": "each element's outermost atom lies at a depth of 0.0 Å for Se and 1.6 Å for Zr", "hse06_gap_eV": 0.95, "r2scan_rvv10_gap_without_spin_orbit_coupling_eV": 0.56, "spin_orbit_coupling_included": true, "bare_ionisation_energy_eV": 5.7, "bare_electron_affinity_eV": 4.75}, "film": {"formula": "TaC", "space_group": "Fm-3m", "lattice_lengths_A": [4.455, 4.455, 4.455], "face": "(100)", "cells_in_the_ending": 1, "outer_planes_before_relaxing": "TaC, TaC at 2.2 Å", "on_the_relaxed_bare_face": "each element's outermost atom lies at a depth of 0.0 Å for C and 0.2 Å for Ta", "note": "The lattice lengths are the unstrained crystal's, and the bare levels the strained film's.", "bare_work_function_eV": 3.72}, "fit": "6 cells of TaC(100) on 3 of ZrSe₃(001), with [011] along [1-10], in 61.1 Å² and 144 atoms; the film is strained by +4.8% and −2.0% in the plane and −0.2% along its normal", "values": {"electron_barrier_eV": 0.36, "hole_barrier_eV": 0.58, "work_of_separation_J_per_m2": 0.9, "shortest_distance_across_A": 2.89, "interface_dipole_eV": -1.39}, "standard_errors": {}, "definitions": {"electron_barrier_eV": "The substrate's conduction edge less the Fermi level.", "hole_barrier_eV": "The Fermi level less the substrate's valence edge.", "work_of_separation_J_per_m2": "The energy to part the interface into two relaxed slabs, with the film still strained.", "shortest_distance_across_A": "The shortest distance between an atom of the substrate and one of the film.", "interface_dipole_eV": "How far joining raises the film's levels against the substrate's, from where a common vacuum level puts them."}, "search": ["the learned potential PET-MAD, with D3's dispersion, relaxed 32 placings, and has a work of separation of 0.86 J/m² for this one", "ZrSe₃ ends, before relaxing and in one cell of its face, in Se₂, Zr at 1.7 Å, Se at 2.6 Å", "TaC ends, before relaxing and in one cell of its face, in TaC, TaC at 2.2 Å"], "other_endings": [], "bonding": "shortest distance across 2.89 Å (Ta–Se, the film's atom first); contacts within 1.17 times their covalent radii and 0.7 Å of both atoms' shortest: Ta–Se 6.5 per nm² at 2.89–3.00 Å", "structure": {"cell_A": [[3.761, 5.418, 0.0], [-7.522, 5.418, 0.0], [0.0, 0.0, 53.76]], "symbols": "Se Se Zr Se Se Zr Se Se Se Se Zr Se Se Zr Se Se Se Se Zr Se Se Zr Se Se Se Se Zr Se Se Zr Se Se Se Se Zr Se Se Zr Se Se Se Se Zr Se Se Zr Se Se Se Se Zr Se Se Zr Se Se Se Se Zr Se Se Zr Se Se Se Se Zr Se Se Zr Se Se Ta C Ta C Ta C Ta C Ta C Ta C Ta C Ta C Ta C Ta C Ta C Ta C Ta C Ta C Ta C Ta C Ta C Ta C Ta C Ta C Ta C Ta C Ta C Ta C Ta C Ta C Ta C Ta C Ta C Ta C Ta C Ta C Ta C Ta C Ta C Ta C", "substrate_atoms": 72, "positions_from_the_learned_potential_A": [[-6.58, 5.23, 7.32], [-2.83, 7.57, 7.35], [-0.94, 6.4, 8.97], [-4.7, 3.69, 9.96], [-2.82, 6.4, 10.95], [-2.82, 9.11, 11.94], [-0.94, 7.91, 13.54], [-4.7, 4.84, 13.6], [-2.82, 6.47, 16.78], [-2.82, 8.83, 16.84], [-0.94, 7.63, 18.44], [-4.7, 4.92, 19.41], [-2.82, 7.63, 20.43], [-6.58, 4.92, 21.4], [-4.7, 3.72, 23.0], [-0.94, 6.08, 23.06], [-2.82, 7.71, 26.24], [-2.82, 10.06, 26.3], [-4.7, 3.45, 27.9], [-0.93, 6.16, 28.93], [-2.84, 8.85, 29.89], [-2.81, 6.14, 30.9], [-4.76, 4.8, 32.33], [-0.77, 7.54, 32.53], [0.94, 5.23, 7.32], [0.93, 2.16, 7.35], [-4.7, 6.4, 8.97], [-4.7, 9.11, 9.96], [-6.58, 6.4, 10.95], [0.94, 3.69, 11.94], [-4.7, 7.91, 13.54], [2.82, 4.84, 13.6], [-6.58, 6.47, 16.78], [0.94, 3.41, 16.84], [-4.7, 7.63, 18.44], [2.82, 4.92, 19.41], [0.94, 2.21, 20.43], [0.94, 4.92, 21.4], [-4.7, 9.14, 23.0], [-4.7, 6.08, 23.06], [0.94, 2.29, 26.24], [0.94, 4.64, 26.3], [-4.7, 8.86, 27.9], [-4.69, 6.16, 28.91], [0.96, 3.46, 29.89], [-6.59, 6.17, 30.86], [2.78, 4.95, 32.56], [-4.65, 7.33, 32.58], [-2.82, 5.23, 7.32], [-2.83, 2.16, 7.35], [-0.94, 0.98, 8.97], [-0.94, 3.69, 9.96], [0.94, 6.4, 10.95], [-2.82, 3.69, 11.94], [-0.94, 2.49, 13.54], [-0.94, 4.84, 13.6], [0.94, 6.47, 16.78], [-2.82, 3.41, 16.84], [-0.94, 2.21, 18.44], [-0.94, 4.92, 19.41], [-2.82, 2.21, 20.43], [-2.82, 4.92, 21.4], [-0.94, 3.72, 23.0], [2.82, 6.08, 23.06], [-2.82, 2.29, 26.24], [-2.82, 4.64, 26.3], [-0.94, 3.45, 27.9], [-0.96, 0.74, 28.91], [-2.82, 3.45, 29.84], [0.95, 6.18, 30.92], [-1.09, 4.75, 32.51], [-0.89, 2.15, 32.34], [-2.21, 7.06, 46.23], [-1.89, 4.8, 46.44], [-4.4, 6.61, 44.1], [-2.21, 7.06, 44.18], [-2.21, 7.06, 41.94], [-2.52, 9.31, 41.94], [-4.4, 6.6, 39.72], [-2.21, 7.06, 39.74], [-2.21, 7.02, 37.54], [-4.41, 6.61, 37.49], [-4.4, 6.66, 35.36], [-2.23, 7.06, 35.27], [0.3, 5.25, 46.23], [0.61, 2.99, 46.44], [-1.9, 4.8, 44.1], [0.3, 5.25, 44.18], [0.3, 5.25, 41.94], [-0.01, 7.51, 41.94], [-1.89, 4.8, 39.7], [0.3, 5.25, 39.74], [0.3, 5.29, 37.53], [-1.88, 4.79, 37.47], [-1.87, 4.79, 35.34], [0.32, 5.25, 35.27], [-4.72, 8.86, 46.23], [-4.4, 6.6, 46.44], [0.61, 2.99, 44.1], [-4.72, 8.86, 44.18], [-4.72, 8.86, 41.94], [2.49, 5.7, 41.94], [0.61, 2.99, 39.72], [-4.72, 8.87, 39.76], [-4.72, 8.86, 37.58], [0.6, 3.0, 37.5], [0.59, 2.98, 35.45], [-4.71, 8.86, 35.33], [-4.09, 4.35, 46.23], [-0.01, 7.51, 46.44], [-2.52, 9.31, 44.1], [-4.09, 4.35, 44.18], [-4.09, 4.35, 41.94], [-4.4, 6.61, 41.94], [-2.52, 9.32, 39.72], [-4.09, 4.35, 39.74], [-4.05, 4.36, 37.54], [-2.51, 9.31, 37.5], [-2.5, 9.34, 35.45], [-4.07, 4.35, 35.27], [-1.58, 2.54, 46.23], [2.49, 5.7, 46.44], [-0.01, 7.51, 44.1], [-1.58, 2.54, 44.18], [-1.58, 2.54, 41.94], [-1.89, 4.8, 41.94], [-0.02, 7.51, 39.71], [-1.58, 2.54, 39.74], [-1.62, 2.52, 37.54], [-0.03, 7.51, 37.47], [-0.04, 7.52, 35.33], [-1.6, 2.54, 35.27], [-6.6, 6.15, 46.23], [-2.52, 9.31, 46.44], [2.49, 5.7, 44.1], [-6.6, 6.15, 44.18], [-6.6, 6.15, 41.94], [0.61, 2.99, 41.94], [2.49, 5.71, 39.71], [-6.6, 6.16, 39.75], [-6.6, 6.15, 37.55], [2.5, 5.7, 37.48], [2.5, 5.67, 35.35], [-6.59, 6.15, 35.27]], "relaxed_positions_A": [[-6.58, 5.23, 7.32], [-2.83, 7.57, 7.35], [-0.94, 6.4, 8.97], [-4.7, 3.69, 9.96], [-2.82, 6.4, 10.95], [-2.82, 9.11, 11.94], [-0.94, 7.91, 13.54], [-4.7, 4.84, 13.6], [-2.82, 6.47, 16.78], [-2.82, 8.83, 16.84], [-0.94, 7.63, 18.44], [-4.7, 4.92, 19.41], [-2.82, 7.63, 20.43], [-6.58, 4.92, 21.4], [-4.7, 3.72, 23.0], [-0.94, 6.08, 23.06], [-2.82, 7.71, 26.24], [-2.82, 10.06, 26.3], [-4.7, 3.45, 27.9], [-0.93, 6.16, 28.93], [-2.84, 8.85, 29.89], [-2.81, 6.12, 30.91], [-4.77, 4.8, 32.34], [-0.8, 7.57, 32.49], [0.94, 5.23, 7.32], [0.93, 2.16, 7.35], [-4.7, 6.4, 8.97], [-4.7, 9.11, 9.96], [-6.58, 6.4, 10.95], [0.94, 3.69, 11.94], [-4.7, 7.91, 13.54], [2.82, 4.84, 13.6], [-6.58, 6.47, 16.78], [0.94, 3.41, 16.84], [-4.7, 7.63, 18.44], [2.82, 4.92, 19.41], [0.94, 2.21, 20.43], [0.94, 4.92, 21.4], [-4.7, 9.14, 23.0], [-4.7, 6.08, 23.06], [0.94, 2.29, 26.24], [0.94, 4.64, 26.3], [-4.7, 8.86, 27.9], [-4.68, 6.16, 28.9], [0.96, 3.46, 29.88], [-6.59, 6.17, 30.86], [2.79, 4.96, 32.54], [-4.66, 7.33, 32.54], [-2.82, 5.23, 7.32], [-2.83, 2.16, 7.35], [-0.94, 0.98, 8.97], [-0.94, 3.69, 9.96], [0.94, 6.4, 10.95], [-2.82, 3.69, 11.94], [-0.94, 2.49, 13.54], [-0.94, 4.84, 13.6], [0.94, 6.47, 16.78], [-2.82, 3.41, 16.84], [-0.94, 2.21, 18.44], [-0.94, 4.92, 19.41], [-2.82, 2.21, 20.43], [-2.82, 4.92, 21.4], [-0.94, 3.72, 23.0], [2.82, 6.08, 23.06], [-2.82, 2.29, 26.24], [-2.82, 4.64, 26.3], [-0.94, 3.45, 27.9], [-0.96, 0.74, 28.9], [-2.82, 3.45, 29.86], [0.95, 6.19, 30.94], [-1.06, 4.72, 32.46], [-0.88, 2.16, 32.35], [-2.21, 7.05, 46.22], [-1.9, 4.79, 46.43], [-4.41, 6.6, 44.1], [-2.22, 7.05, 44.17], [-2.22, 7.05, 41.93], [-2.53, 9.3, 41.93], [-4.41, 6.61, 39.69], [-2.22, 7.05, 39.73], [-2.21, 7.04, 37.52], [-4.4, 6.6, 37.48], [-4.39, 6.66, 35.35], [-2.24, 7.04, 35.28], [0.29, 5.24, 46.22], [0.61, 2.98, 46.43], [-1.9, 4.79, 44.1], [0.29, 5.24, 44.17], [0.29, 5.24, 41.93], [-0.02, 7.5, 41.93], [-1.9, 4.8, 39.68], [0.29, 5.24, 39.73], [0.29, 5.26, 37.52], [-1.9, 4.79, 37.47], [-1.9, 4.79, 35.34], [0.31, 5.24, 35.28], [-4.72, 8.85, 46.22], [-4.41, 6.59, 46.43], [0.61, 2.98, 44.1], [-4.72, 8.85, 44.17], [-4.72, 8.85, 41.93], [2.49, 5.69, 41.93], [0.6, 2.98, 39.68], [-4.72, 8.85, 39.74], [-4.72, 8.86, 37.53], [0.6, 2.98, 37.48], [0.57, 2.93, 35.41], [-4.72, 8.85, 35.32], [-4.09, 4.34, 46.22], [-0.02, 7.5, 46.43], [-2.53, 9.3, 44.1], [-4.1, 4.34, 44.17], [-4.1, 4.34, 41.93], [-4.41, 6.6, 41.93], [-2.52, 9.31, 39.68], [-4.09, 4.34, 39.74], [-4.07, 4.34, 37.52], [-2.52, 9.31, 37.48], [-2.49, 9.35, 35.41], [-4.08, 4.34, 35.28], [-1.59, 2.53, 46.22], [2.49, 5.69, 46.43], [-0.02, 7.5, 44.1], [-1.59, 2.53, 44.17], [-1.59, 2.53, 41.93], [-1.9, 4.79, 41.93], [-0.02, 7.5, 39.69], [-1.59, 2.53, 39.74], [-1.62, 2.52, 37.52], [-0.02, 7.5, 37.47], [-0.03, 7.5, 35.33], [-1.61, 2.53, 35.28], [-6.6, 6.14, 46.22], [-2.53, 9.3, 46.43], [2.49, 5.69, 44.1], [-6.6, 6.14, 44.17], [-6.6, 6.14, 41.93], [0.61, 2.98, 41.93], [2.49, 5.68, 39.69], [-6.6, 6.15, 39.74], [-6.61, 6.14, 37.53], [2.48, 5.69, 37.48], [2.47, 5.62, 35.34], [-6.6, 6.15, 35.29]], "largest_force_eV_per_A": 0.04}, "notes_on_the_results": {"known_limit": "Against measurements of liquid metals on crystals with a gap, this method's works of separation did worse than predicting no change. They are those of ideal, clean faces, and can be many times the measured ones, above all on diamond, SiC and nitrides. "}, "run_times": ["structure search with the learned potential PET-MAD and D3 (144 atoms): 143 s on 16 vCPUs (Intel Xeon).", "r²SCAN+rVV10 potentials and edges of a bulk crystal in our DFT code (8 atoms): 10 s on 16 vCPUs (AMD EPYC).", "HSE06 band edges of a bulk crystal in our DFT code (8 atoms): 9 s on 16 vCPUs (AMD EPYC).", "r²SCAN+rVV10 relaxation of a slab in our DFT code, 3 runs (72 to 144 atoms): 64 to 784 s each on 16 vCPUs (AMD EPYC).", "r²SCAN+rVV10 single point of a slab in our DFT code (144 atoms): 405 s on 60 vCPUs (Intel Xeon).", "r²SCAN+rVV10 single point of a slab in our DFT code, 2 runs (72 atoms): 57 to 133 s each on 16 vCPUs (AMD EPYC)."]}